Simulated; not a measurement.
{"formula": "RbSeO3F", "space_group": "Pnma", "property": "effective masses", "method": {"name": "r²SCAN without spin–orbit coupling or phonons, as the bare bands' conductivity masses, averaged over each edge's carriers at 300 K", "program": "The DFT code and BoltzTraP2 26.3.1", "known_error": "We have no test on bands as narrow as its holes', whose masses depend strongly on the functional, and whose real carriers often hop as small polarons, while in our tests the electrons' masses of 12 semiconductors were 8% off HSE06's."}, "notes": ["A carrier's mass is the harmonic mean over directions.", "The distance to the next band is the least at one k-point, among the states within 0.1 eV of the edge.", "Coordinates of k are in the reciprocal axes of the conventional cell.", "The remaining notes are on the crystal's structure and ground state.", "The gap in r²SCAN is typically 20 to 30% too narrow, by our tests."], "caution": "The crystal's structure or ground state is in some doubt; see the notes after the results.", "values": {"electron_mass_mₑ": 0.74, "electron_masses_by_direction_mₑ": {"along b": 0.73, "along a": 0.74, "along c": 0.74}, "electron_density_of_states_mass_mₑ": 0.72, "effective_density_of_conduction_states_at_300_K_per_cm3": 1.5e+19, "conduction_bottom_at": "Γ", "distance_to_the_next_conduction_band_eV": 0.86, "hole_mass_mₑ": 18, "hole_masses_by_direction_mₑ": {"along b": 14, "along a": 19, "along c": 21}, "hole_density_of_states_mass_mₑ": 17, "effective_density_of_valence_states_at_300_K_per_cm3": 1.8e+21, "valence_top_at": "near k = (0, 0, 0.34)", "distance_to_the_next_valence_band_eV": 0.0}, "structure": {"cell": {"a": 8.395, "b": 6.703, "c": 7.56}, "sites": [["Rb", "4c", 0.1593, 0.25, 0.1738], ["Se", "4c", 0.082, 0.25, 0.692], ["O", "4c", 0.4533, 0.25, 0.9655], ["O", "8d", 0.0986, 0.048, 0.8067], ["F", "4c", 0.2642, 0.25, 0.572]], "relaxed_in": "r²SCAN", "starting_structure": "a guess, made by putting other elements into another crystal's structure, and relaxing or resizing it with learned potentials"}, "ground_state": {"method": "r²SCAN", "program": "dft", "energy_above_hull_meV_per_atom": 0, "magnetic_order": "none"}, "notes_on_the_results": {"notes": ["The remaining notes are on the crystal's structure and ground state.", "The crystal's relaxation moved far from the starting structure."]}, "run_times": {"this_property": ["r²SCAN single point with band energies, 5 runs (24 atoms, 24 k-points): from 12 s (bands at 30 k-points) to 2.0 min (bands at 320 k-points) on 16 vCPUs (Intel Xeon), summing to 3.6 min.", "r²SCAN single point with band energies (24 atoms, 24 k-points, bands at 1 k-point): 18 s on 4 vCPUs (Intel Xeon).", "BoltzTraP2, band interpolation and Boltzmann transport (24 atoms, 7 bands, 297 irreducible k-points): 5 s on 4 vCPUs (AMD EPYC).", "Together these used 59 vCPU-minutes."]}}